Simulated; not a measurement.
{"series": "Ti clusters on α-cristobalite SiO₂(101) with 2.4 OSiMe₃ and 2.4 OH per nm²", "what_changes": "the number of atoms", "about": "These values are gathered from the members' own records, and the series may have further members that aren't given here. A pair of members is compared in the methods that have both. The methods disagree on it if two put it in opposite orders, each by more than any stated margin, and it's otherwise too close to tell if one is within that margin. Signs are counted likewise. A percentage is null where the mean size is within the margin. Agreement between methods doesn't show that they're right.", "quantities": [{"quantity": "energy per atom over the bulk metal, in eV", "methods_and_checks": ["Slab DFT in our DFT code, on the lowest flat and heaped clusters that a search with learned potentials and DFT found. Each semilocal method relaxed those, and any hybrid's or VASP's values are single points. A positive binding is a gain. One that breaks or much stretches a bond of the slab counts as reacted, and is used only where no other was found, or where most clusters react. A cluster is heaped if an atom sits on top of others, or stands over 1.2 Å above one and clearly further from the slab, so an upright one counts. Any other is called flat, and can be tilted, puckered or even three-dimensional. Either may be a saddle. This method missed our own marks against measurements. In r²SCAN+rVV10, dimers' binding on metals had a median error of 47% (0.09 eV; always guessing the measured median gives 34%), too strong in 6 of 14, with the right sign in 10 of 11 changes over 0.1 eV. Lone atoms' binding, nearly all on metals, had a median error of 26% (0.53 eV; always guessing the measured median gives 15%), too strong in 21 of 26, with the right sign in 48 of 62 changes over 0.1 eV. Whether the flat cluster of six is the lower gave the observed wetting in 50 of 59 pairs, and wrongly said 'wets' in 9 and 'does not wet' in 0, while guessing that metals alone are wetted gets 50. No nitride, silica or passivated face was among these. The search can miss a form's lowest cluster, and the slab, its mesh or a sheet's cell can be too small. A search of twice the effort from another seed, on 25 random pairs whose surface mostly stays intact, ended over 0.1 eV lower for 8 of 129 structures and as much higher for 1 (by at most 1.2 eV, or 11% of that one's binding against free atoms). It found 6 forms that the first hadn't, and missed 3. With a denser mesh (and a metal one layer thicker) or a wider sheet, the binding per atom of 12 clusters of four against free atoms moved by at most 0.09 eV (2%). Heaped less flat moved by at most 0.11 eV (10% of its mean size), but for one case whose new search missed the lowest heap, by 2.0 eV."], "members": [{"member": "2 atoms", "note": "A reacted structure lies 4.6 eV lower in r²SCAN+rVV10. Its own record lists doubts.", "r²SCAN+rVV10": 2.89, "rev-vdW-DF2": 2.88}, {"member": "4 atoms", "note": "A reacted structure lies 6.0 eV lower in r²SCAN+rVV10. Its own record lists doubts.", "r²SCAN+rVV10": 2.46}, {"member": "6 atoms", "note": "Its flat form's atoms differ in height by 0.9 Å, so that form isn't a level layer. A reacted structure lies 9.1 eV lower in r²SCAN+rVV10. Its own record lists doubts.", "r²SCAN+rVV10": 2.34, "PBEsol": 2.31, "rev-vdW-DF2": 2.23}], "agreement": {"margin": 0.04, "all methods": {"on_each_member's_sign": {"agree": 2, "disagree": 0}, "on_each_pair's_order": {"agree": 1, "disagree": 0}}, "rev-vdW-DF2 against r²SCAN+rVV10": {"on_each_member's_sign": {"agree": 2, "disagree": 0}, "on_each_pair's_order": {"agree": 1, "disagree": 0}, "mean_difference": -0.06, "mean_absolute_difference_as_percent_of_the_mean_size": 2.3, "mean_absolute_difference_in_changes_between_members_as_percent_of_their_mean_size": 18.2}}}]}